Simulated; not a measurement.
{"material": "P6₃/mmc Re(10-10) on Pm-3m SrMnO₃(111)", "family": "metals on semiconductors and insulators", "design": {"substrate": "SrMnO3", "film": "Re", "fit": 1}, "method": "One abrupt interface between two stoichiometric slabs in vacuum, at 0 K, with the film strained to the substrate. Indices are on the axes of each space group's standard setting. Each crystal was relaxed beforehand in r²SCAN+rVV10 in VASP. The learned potential PET-MAD ranked its faces and endings, and with D3 chose the arrangement, and but for magnetic metals and some other magnets set the film's thinning and inner displacements and each slab's far face, which DFT holds as they are. r²SCAN+rVV10 in our DFT code (PAW, 480 eV, dipole correction) relaxed up to 6 Å on each side of the interface, and the same atoms of each slab alone, for up to three pairs of endings. The values are those of the pair with the highest work of separation less the cost of its two cuts, which is the potential's less what the bare slabs gain in DFT. Band edges are those of the unstrained bulk crystals in HSE06, plus any spin–orbit shift from r²SCAN in VASP, lined up by the atoms' potentials in each slab's middle, and followed to the interface along any field there.", "check_against_measurements": {"summary": "The barriers were compared with published measurements on 249 pairs, whatever face was measured and with a pair's two barriers related by its measured gap, and were 0.45 eV off for electrons and 0.53 for holes (root mean square), with the largest misses on wide gaps. Their differences between two substrates under one metal beat predicting none, though for electrons only narrowly without the gaps of over 5 eV, but those between two metals on one substrate didn't: they were 0.44 eV off against 0.38, though 70% of those measured at 0.2 eV or more had the right sign. The works were compared with those of 62 pairs, mostly from liquid drops on ceramics or glass and then raised by 28% (the median by which the solid metals' calculated surface energies exceed their liquids' measured surface tensions), and were 0.76 J/m² too high on average, most of all on nitrides, SiC and diamond, and their differences were worse than predicting none (1.04 against 0.54 J/m²). The dipole is unchecked. Where two metals' barriers were calculated to differ by 0.65 eV or more, the measured difference was typically a third of that, so a ranking of metals is the calculation's, and may not hold in real contacts. The 25 electron barriers that were calculated at 0.6 eV or less, with 1.5 eV or more for holes, were 0.5 eV too low on average. About a fifth of the library was added after this comparison: most of its magnets, ordered alloys and semimetals, every crystal of over 24 atoms, and those with Pr, Nd or a noble gas. Eleven electron barriers with those metals, seven of them Cr's, were then 0.77 eV off, or 0.43 without Cr on BN, which was 2.2 eV too low. Three more were stopped unfinished.", "properties": {"electron barrier": {"bar": "missed, with an error in a change of substrate of 0.63 eV, against a bar of 0.40 and 1.31 for predicting no change", "least_change_taken_as_resolved": "0.65 eV"}, "hole barrier": {"bar": "missed, with an error in a change of substrate of 0.80 eV, against a bar of 0.40 and 1.71 for predicting no change", "least_change_taken_as_resolved": "0.8 eV"}}, "failed": {"a barrier's change between two metals on one substrate": "an error of 0.44 eV, against a bar of 0.40 and 0.38 for predicting no change", "work of separation": "an error in a change of 1.04 J/m², against a bar of 0.45 and 0.54 for predicting no change"}}, "known_limit": "Against measurements of liquid metals on crystals with a gap, this method's works of separation did worse than predicting no change. They are those of ideal, clean faces, and can be many times the measured ones, above all on diamond, SiC and nitrides. Our DFT code often warns that a k-mesh, which is shifted off Γ, lacks the crystal's symmetry. For 107 bulk crystals with that warning, the HSE06 gaps were within 0.1 eV of VASP's. Its effect on the slabs is untested.", "warnings": ["HSE06 can miss a magnet's gap by over 1 eV. It makes those of iron(III)'s and chromium(III)'s oxides too wide, and those of manganese(II)'s compounds too narrow.", "Nothing tests how far the two crystals would react in time, or whether this interface could be grown. Other faces, endings or oxygen contents can give very different values."], "caution": "Some of these results are doubtful; see the notes after them.", "substrate": {"formula": "SrMnO3", "space_group": "Pm-3m", "lattice_lengths_A": [3.789, 3.789, 3.789], "face": "(111)", "cells_in_the_ending": 2, "outer_planes_before_relaxing": "O₂, Mn₂ at 1.1 Å, Sr₂O₆ at 2.2 Å", "on_the_relaxed_bare_face": "each element's outermost atom lies at a depth of 0.0 Å for O, 0.2 Å for Sr and 1.5 Å for Mn", "space_group_note": "The group is that without the spins. The cell was relaxed in a magnetic order of lower symmetry.", "hse06_gap_eV": 1.95, "r2scan_rvv10_gap_without_spin_orbit_coupling_eV": 0.97, "spin_orbit_coupling_included": false, "bare_ionisation_energy_eV": 5.61, "bare_electron_affinity_eV": 3.66}, "film": {"formula": "Re", "space_group": "P6_3/mmc", "lattice_lengths_A": [2.751, 2.751, 4.448], "face": "(10-10)", "cells_in_the_ending": 1, "outer_planes_before_relaxing": "Re, Re at 0.8 Å, Re at 2.4 Å", "note": "The lattice lengths are the unstrained crystal's, and the bare levels the strained film's.", "bare_work_function_eV": 4.82}, "fit": "4 cells of Re(10-10) on 2 of SrMnO₃(111), with [1-21-3] along [01-1], in 49.7 Å² and 150 atoms; the film is strained by +4.3% and −2.6% in the plane and −0.1% along its normal", "values": {"electron_barrier_eV": 0.38, "hole_barrier_eV": 1.57, "work_of_separation_J_per_m2": 2.96, "shortest_distance_across_A": 2.0, "interface_dipole_eV": 0.79}, "standard_errors": {}, "definitions": {"electron_barrier_eV": "The substrate's conduction edge less the Fermi level.", "hole_barrier_eV": "The Fermi level less the substrate's valence edge.", "work_of_separation_J_per_m2": "The energy to part the interface into two relaxed slabs, with the film still strained.", "shortest_distance_across_A": "The shortest distance between an atom of the substrate and one of the film.", "interface_dipole_eV": "How far joining raises the film's levels against the substrate's, from where a common vacuum level puts them."}, "search": ["the learned potential PET-MAD, with D3's dispersion, relaxed 32 placings of 2 pairs of endings, and has a work of separation of 3.12 J/m² for this one", "SrMnO₃(111) is made neutral by a partly filled outer plane, and ends, before relaxing and in 2 cells of its face, in O₂, Mn₂ at 1.1 Å, Sr₂O₆ at 2.2 Å", "Re ends, before relaxing and in one cell of its face, in Re, Re at 0.8 Å, Re at 2.4 Å", "the potential has no spin, and was given Ge in place of Mn"], "other_endings": ["in the same DFT with SrMnO₃ ending in Sr₂O₄, Mn₂ at 1.1 Å, Sr₂O₆ at 2.2 Å, which ranks 0.57 J/m² behind: electron barrier 0.02 eV, hole barrier 1.93 eV, dipole +1.14 eV and work of separation 2.67 J/m², with a bare ionisation energy of 5.61 eV for SrMnO₃ and Re–O nearest across (its joined cell's furthest atom, of Sr, moved 0.30 Å; less sure, for charge in r²SCAN's own bands, states deep in a bare slab's gap and a rearranged bare slab)"], "bonding": "shortest distance across 2.00 Å (Re–O, the film's atom first); contacts within 1.17 times their covalent radii and 0.7 Å of both atoms' shortest: Re–O 12.1 per nm² at 2.00–2.06 Å, Re–Mn 4.0 per nm² at 2.62–2.64 Å", "magnetism": ["bulk SrMnO₃ is antiferromagnetic, with 2.7 µB on Mn, which came lowest from 4 collinear starts in VASP's r²SCAN before it was relaxed, by 11 meV for each magnetic atom; longer and non-collinear orders weren't tried, and the real crystal's may differ", "in our DFT code's spheres, which differ from VASP's, its magnetic atoms nearest the interface have 2.9 µB on Mn, against 1.4 to 2.0 µB on Mn at the bare face; inside the slab they have 2.4 µB on Mn", "SrMnO₃'s cells are counted as magnetic ones, and its slab's moments needn't cancel", "SrMnO₃'s edges leave out spin–orbit coupling", "with spins started as in the bulk, the joined cell has −8.4 µB, and its parts −4.0"], "moments_of_the_structures_atoms_bohr_magnetons": [-0.0, -0.05, -0.05, -0.0, -0.06, -0.01, -2.06, -2.3, 0.11, -0.05, -0.07, -0.0, -0.06, 0.06, 0.06, -0.0, 2.18, 2.26, -0.0, 0.05, -0.0, 0.01, 0.0, -0.01, 0.02, 0.01, -2.41, -2.41, 0.0, -0.0, 0.0, 0.0, -0.01, -0.01, 0.0, -0.0, 2.38, 2.37, -0.0, 0.0, 0.0, 0.0, -0.0, 0.0, 0.0, 0.0, -2.39, -2.39, -0.0, -0.0, -0.0, 0.0, 0.0, -0.0, -0.0, -0.0, 2.38, 2.38, 0.0, 0.0, 0.0, 0.0, 0.0, 0.0, 0.0, 0.0, -2.39, -2.39, 0.0, 0.0, 0.0, 0.0, 0.0, 0.0, 0.0, 0.0, 2.36, 2.36, -0.0, 0.0, 0.01, -0.0, 0.0, -0.0, 0.0, -0.0, -2.46, -2.46, 0.01, 0.0, 0.01, 0.0, 0.01, 0.0, 0.01, 0.0, 2.11, 2.11, -0.0, -0.04, -0.02, -0.01, -0.0, -0.03, -0.03, -0.01, -2.9, -2.89, -0.01, -0.01, -0.01, -0.01, -0.0, -0.0, -0.0, 0.01, -0.02, 0.01, -0.02, -0.02, -0.0, -0.01, -0.0, 0.0, -0.0, -0.01, -0.01, -0.03, -0.02, 0.07, -0.0, -0.01, -0.0, 0.0, -0.0, 0.01, -0.0, 0.01, -0.03, -0.02, -0.0, -0.0, -0.0, 0.0, -0.0, -0.02, -0.01, -0.03, -0.01, 0.1], "structure": {"cell_A": [[2.679, 4.64, 0.0], [-8.037, 4.64, 0.0], [0.0, 0.0, 50.4]], "symbols": "Sr O O Sr O O Mn Mn O O O Sr O O O Sr Mn Mn Sr O O O Sr O O O Mn Mn O O O Sr O O O Sr Mn Mn Sr O O O Sr O O O Mn Mn O O O Sr O O O Sr Mn Mn Sr O O O Sr O O O Mn Mn O O O Sr O O O Sr Mn Mn Sr O O O Sr O O O Mn Mn O O O Sr O O O Sr Mn Mn Sr O O O Sr O O O Mn Mn O O Re Re Re Re Re Re Re Re Re Re Re Re Re Re Re Re Re Re Re Re Re Re Re Re Re Re Re Re Re Re Re Re Re Re Re Re Re Re Re Re", "substrate_atoms": 110, "positions_from_the_learned_potential_A": [[-0.2, 0.28, 7.64], [0.03, 4.68, 7.79], [-1.34, 2.37, 7.79], [-2.44, 4.54, 7.6], [-4.18, 2.43, 7.79], [-5.83, 6.07, 7.36], [-5.38, 6.21, 8.98], [-2.77, 1.64, 8.54], [-1.24, 0.77, 9.99], [-5.22, 7.86, 9.59], [-6.65, 5.49, 9.98], [-0.08, 3.2, 9.81], [-3.94, 5.4, 9.6], [-2.68, 3.12, 9.98], [-1.34, 5.43, 9.98], [-5.25, 3.05, 9.92], [-0.02, 0.05, 11.05], [-2.62, 4.62, 11.01], [-5.37, 6.19, 12.2], [-4.05, 8.48, 12.07], [0.01, 1.52, 12.21], [1.35, 3.79, 12.08], [-2.65, 1.54, 12.04], [-1.34, 3.87, 12.16], [-2.74, 6.2, 12.08], [-4.07, 3.92, 12.07], [-5.36, 3.09, 13.21], [-0.0, 3.09, 13.21], [1.34, 2.32, 14.31], [-5.36, 4.64, 14.31], [-4.02, 6.96, 14.31], [-8.04, 4.64, 14.31], [-4.02, 2.32, 14.31], [-0.0, 4.64, 14.31], [-1.34, 2.32, 14.31], [-2.68, 4.64, 14.31], [-5.36, 6.19, 15.4], [-2.68, 1.55, 15.4], [-5.36, 3.09, 16.49], [-4.02, 5.41, 16.49], [-5.36, 7.73, 16.49], [-6.7, 5.41, 16.49], [-0.0, 3.09, 16.49], [1.34, 5.41, 16.49], [-2.68, 3.09, 16.49], [-1.34, 5.41, 16.49], [-2.68, 4.64, 17.59], [0.0, 0.0, 17.59], [-6.7, 3.87, 18.68], [-2.68, 6.19, 18.68], [-4.02, 3.87, 18.68], [-5.36, 6.19, 18.68], [-1.34, 3.87, 18.68], [0.0, 1.55, 18.68], [1.34, 3.87, 18.68], [-2.68, 1.55, 18.68], [-5.36, 3.09, 19.78], [-0.0, 3.09, 19.78], [-2.68, 4.64, 20.87], [-4.02, 2.32, 20.87], [-5.36, 4.64, 20.87], [-4.02, 6.96, 20.87], [0.0, 0.0, 20.87], [1.34, 2.32, 20.87], [-0.0, 4.64, 20.87], [-1.34, 2.32, 20.87], [-2.68, 1.55, 21.96], [-5.36, 6.19, 21.96], [-4.02, 5.41, 23.06], [-2.68, 3.09, 23.06], [-1.34, 5.41, 23.06], [-5.36, 3.09, 23.06], [-1.34, 0.77, 23.06], [-5.36, 7.73, 23.06], [-6.7, 5.41, 23.06], [-0.0, 3.09, 23.06], [-2.68, 4.64, 24.15], [0.0, 0.0, 24.15], [-2.68, 1.55, 25.24], [-1.34, 3.87, 25.24], [-2.68, 6.19, 25.24], [-4.02, 3.87, 25.24], [-5.36, 6.19, 25.24], [-6.7, 3.87, 25.24], [0.0, 1.55, 25.24], [1.34, 3.87, 25.24], [0.0, 3.09, 26.34], [-2.68, 7.73, 26.33], [-1.33, 6.94, 27.42], [0.01, 4.62, 27.49], [-1.32, 2.3, 27.45], [-2.67, 4.65, 27.37], [-6.7, 6.94, 27.45], [-5.35, 4.63, 27.5], [-4.0, 6.95, 27.46], [-8.04, 4.64, 27.38], [-2.68, 1.56, 28.56], [-5.36, 6.2, 28.58], [-0.0, 3.12, 29.61], [-1.35, 0.81, 29.66], [-2.69, 3.17, 29.5], [-1.36, 5.47, 29.63], [-5.34, 3.1, 29.56], [-4.04, 5.46, 29.73], [-5.38, 7.79, 29.56], [-6.71, 5.46, 29.67], [-0.01, 0.02, 30.59], [-2.66, 4.64, 30.6], [-3.33, 7.76, 31.95], [-2.7, 1.98, 32.01], [-5.04, 3.75, 43.04], [-3.7, 6.07, 42.41], [-4.37, 2.59, 40.82], [-3.03, 4.91, 40.02], [-5.04, 3.75, 38.42], [-3.7, 6.07, 37.64], [-4.37, 2.59, 36.02], [-3.03, 4.89, 35.25], [-5.07, 3.77, 33.69], [-3.7, 6.07, 32.99], [-6.38, 6.07, 43.04], [-5.04, 8.39, 42.41], [-5.71, 4.91, 40.82], [-4.37, 7.23, 40.02], [-6.38, 6.07, 38.42], [-5.05, 8.39, 37.65], [-5.73, 4.9, 36.03], [-4.37, 7.21, 35.28], [-6.32, 6.14, 33.68], [-5.05, 8.47, 32.92], [0.32, 3.75, 43.04], [-1.02, 1.43, 42.41], [0.99, 2.59, 40.82], [-0.35, 0.27, 40.02], [0.32, 3.75, 38.42], [-1.01, 1.43, 37.64], [0.99, 2.59, 36.03], [-0.36, 0.25, 35.23], [0.27, 3.69, 33.67], [-1.04, 1.41, 32.97], [-1.02, 6.07, 43.04], [-2.36, 3.75, 42.41], [-0.35, 4.91, 40.82], [-1.69, 2.59, 40.02], [-1.02, 6.07, 38.42], [-2.36, 3.75, 37.64], [-0.33, 4.91, 36.03], [-1.67, 2.59, 35.28], [-1.0, 6.06, 33.71], [-2.41, 3.79, 32.93]], "relaxed_positions_A": [[-0.2, 0.28, 7.64], [0.03, 4.68, 7.79], [-1.34, 2.37, 7.79], [-2.44, 4.54, 7.6], [-4.18, 2.43, 7.79], [-5.83, 6.07, 7.36], [-5.38, 6.21, 8.98], [-2.77, 1.64, 8.54], [-1.24, 0.77, 9.99], [-5.22, 7.86, 9.59], [-6.65, 5.49, 9.98], [-0.08, 3.2, 9.81], [-3.94, 5.4, 9.6], [-2.68, 3.12, 9.98], [-1.34, 5.43, 9.98], [-5.25, 3.05, 9.92], [-0.02, 0.05, 11.05], [-2.62, 4.62, 11.01], [-5.37, 6.19, 12.2], [-4.05, 8.48, 12.07], [0.01, 1.52, 12.21], [1.35, 3.79, 12.08], [-2.65, 1.54, 12.04], [-1.34, 3.87, 12.16], [-2.74, 6.2, 12.08], [-4.07, 3.92, 12.07], [-5.36, 3.09, 13.21], [0.0, 3.09, 13.21], [1.34, 2.32, 14.31], [-5.36, 4.64, 14.31], [-4.02, 6.96, 14.31], [-8.04, 4.64, 14.31], [-4.02, 2.32, 14.31], [0.0, 4.64, 14.31], [-1.34, 2.32, 14.31], [-2.68, 4.64, 14.31], [-5.36, 6.19, 15.4], [-2.68, 1.55, 15.4], [-5.36, 3.09, 16.49], [-4.02, 5.41, 16.49], [-5.36, 7.73, 16.49], [-6.7, 5.41, 16.49], [0.0, 3.09, 16.49], [1.34, 5.41, 16.49], [-2.68, 3.09, 16.49], [-1.34, 5.41, 16.49], [-2.68, 4.64, 17.59], [0.0, 0.0, 17.59], [-6.7, 3.87, 18.68], [-2.68, 6.19, 18.68], [-4.02, 3.87, 18.68], [-5.36, 6.19, 18.68], [-1.34, 3.87, 18.68], [0.0, 1.55, 18.68], [1.34, 3.87, 18.68], [-2.68, 1.55, 18.68], [-5.36, 3.09, 19.78], [0.0, 3.09, 19.78], [-2.68, 4.64, 20.87], [-4.02, 2.32, 20.87], [-5.36, 4.64, 20.87], [-4.02, 6.96, 20.87], [0.0, 0.0, 20.87], [1.34, 2.32, 20.87], [0.0, 4.64, 20.87], [-1.34, 2.32, 20.87], [-2.68, 1.55, 21.96], [-5.36, 6.19, 21.96], [-4.02, 5.41, 23.06], [-2.68, 3.09, 23.06], [-1.34, 5.41, 23.06], [-5.36, 3.09, 23.06], [-1.34, 0.77, 23.06], [-5.36, 7.73, 23.06], [-6.7, 5.41, 23.06], [0.0, 3.09, 23.06], [-2.68, 4.64, 24.15], [0.0, 0.0, 24.15], [-2.68, 1.55, 25.24], [-1.34, 3.87, 25.24], [-2.68, 6.19, 25.24], [-4.02, 3.87, 25.24], [-5.36, 6.19, 25.24], [-6.7, 3.87, 25.24], [0.0, 1.55, 25.24], [1.34, 3.87, 25.24], [0.01, 3.1, 26.35], [-2.67, 7.75, 26.35], [-1.33, 6.96, 27.41], [0.02, 4.63, 27.47], [-1.3, 2.32, 27.45], [-2.67, 4.66, 27.34], [-6.69, 6.97, 27.44], [-5.32, 4.65, 27.48], [-3.98, 6.97, 27.48], [-8.02, 4.66, 27.35], [-2.68, 1.61, 28.56], [-5.35, 6.25, 28.6], [0.01, 3.16, 29.53], [-1.4, 0.89, 29.69], [-2.69, 3.18, 29.54], [-1.31, 5.54, 29.65], [-5.34, 3.16, 29.53], [-4.1, 5.54, 29.8], [-5.39, 7.79, 29.61], [-6.65, 5.51, 29.67], [-0.02, 0.11, 30.52], [-2.65, 4.72, 30.53], [-3.4, 7.7, 31.98], [-2.71, 1.95, 32.05], [-5.06, 3.68, 43.03], [-3.72, 6.01, 42.4], [-4.39, 2.52, 40.8], [-3.06, 4.84, 40.01], [-5.06, 3.68, 38.41], [-3.7, 6.02, 37.62], [-4.39, 2.52, 36.0], [-3.07, 4.84, 35.25], [-5.1, 3.69, 33.67], [-3.72, 5.94, 32.94], [-6.4, 6.0, 43.03], [-5.06, 8.33, 42.4], [-5.73, 4.84, 40.8], [-4.39, 7.16, 40.01], [-6.4, 6.0, 38.41], [-5.08, 8.32, 37.62], [-5.74, 4.83, 36.02], [-4.41, 7.15, 35.24], [-6.37, 6.05, 33.66], [-5.11, 8.34, 32.93], [0.3, 3.68, 43.03], [-1.04, 1.37, 42.4], [0.96, 2.52, 40.8], [-0.38, 0.2, 40.01], [0.3, 3.68, 38.41], [-1.04, 1.37, 37.61], [0.98, 2.52, 35.99], [-0.38, 0.2, 35.23], [0.23, 3.6, 33.65], [-1.02, 1.29, 32.92], [-1.04, 6.0, 43.03], [-2.38, 3.69, 42.4], [-0.37, 4.84, 40.8], [-1.72, 2.52, 40.01], [-1.04, 6.0, 38.41], [-2.4, 3.67, 37.62], [-0.38, 4.84, 36.01], [-1.7, 2.52, 35.25], [-1.03, 5.98, 33.67], [-2.4, 3.72, 32.94]], "largest_force_eV_per_A": 0.066}, "notes_on_the_results": {"warnings": ["Alone, the slab of SrMnO₃ has states deep in its gap, as a face that isn't fully reconstructed does. Its bare levels, the dipole and the work may therefore be far from a real surface's, and so may the line-up where the crystals hardly bond.", "The joined cell has rearranged, moving an atom of O in SrMnO₃ by 2.3 Å, and another search could end elsewhere.", "The crystals have begun to react or mix, and the values include that. These atoms have lost at least half of their shortest bonds to their own crystal, and are bonded to the other: 2 O of SrMnO₃ (from Mn to Re).", "Alone, the slab of SrMnO₃ has rearranged, moving an atom of Sr by 2.8 Å. Its bare levels are that slab's, and the work is measured against it."]}, "run_times": ["structure search with the learned potential PET-MAD and D3 (150 atoms): 558 s on 16 vCPUs (AMD EPYC).", "r²SCAN+rVV10 potentials and edges of a bulk crystal in our DFT code (10 atoms): 9 s on 16 vCPUs (AMD EPYC).", "HSE06 band edges of a bulk crystal in our DFT code (10 atoms): 10 s on 16 vCPUs (AMD EPYC).", "r²SCAN+rVV10 relaxation of a slab in our DFT code, 5 runs (40 to 150 atoms): 71 to 2,759 s each on 16 vCPUs (AMD EPYC).", "r²SCAN+rVV10 single point of a slab in our DFT code, 2 runs (150 atoms): 576 to 606 s each on 60 vCPUs (Intel Xeon).", "r²SCAN+rVV10 single point of a slab in our DFT code, 3 runs (40 to 110 atoms): 44 to 587 s each on 16 vCPUs (AMD EPYC)."]}